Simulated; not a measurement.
{"formula": "Sr2Nb2O7", "space_group": "Cmcm", "property": "core-level binding energy in X-ray photoemission", "of": {"line": "O 1s"}, "method": {"name": "HSE06 without the valence electrons' spin–orbit coupling, with a core electron taken out of one atom in a supercell of 88 atoms, and the valence electrons relaxed (ΔSCF)", "program": "dft", "known_error": "In our tests without moments, this calculation in HSE06 missed 25 measured lines of B to Ti by 0.45 eV on average, mostly on the low side."}, "notes": ["The hole leaves the supercell charged. The DFT code adds 0.40 eV for its periodic images, with the electrons' permittivity of 4.2 to 4.7 that it gives in r²SCAN.", "Counted from the valence band's top, an energy tells as much of that top as of the atom's charge, and a spectrum that is counted from the Fermi level would lie higher.", "The sites of O are numbered as the structure lists them, and a value without a site is the mean over its atoms.", "The energies are the calculation's own, with no measured line to set their scale. In the supercell, the DFT code's search for a lower state of the electrons was off. Satellites, vibrations and surfaces are left out.", "The remaining notes are on the crystal's structure and ground state.", "The gap in r²SCAN is typically 20 to 30% too narrow, by our tests."], "values": {"binding_energy_from_the_valence_band_top_eV": 526.5, "binding_energy_from_the_valence_band_top_by_site_eV": {"O1": 526.18, "O2": 526.76, "O3": 526.5, "O4": 526.51, "O5": 526.52}, "counted_from": "the valence band's top"}, "structure": {"cell": {"a": 3.968, "b": 27.192, "c": 5.706}, "sites": [["Sr", "4c", 0, 0.2881, 0.25], ["Sr", "4c", 0, 0.5528, 0.25], ["Nb", "4c", 0, 0.1608, 0.25], ["Nb", "4c", 0, 0.9444, 0.25], ["O", "4a", 0, 0, 0], ["O", "4c", 0, 0.4528, 0.25], ["O", "4c", 0, 0.6504, 0.25], ["O", "8f", 0, 0.0997, 0.0071], ["O", "8f", 0, 0.2072, 0.0117]], "relaxed_in": "r²SCAN", "starting_structure": "a guess, made by putting other elements into another crystal's structure, and relaxing or resizing it with learned potentials"}, "ground_state": {"method": "r²SCAN", "program": "dft", "energy_above_hull_meV_per_atom": 6, "magnetic_order": "none"}, "notes_on_the_results": {"notes": ["The same calculation in plain r²SCAN gives a mean of 527.89 eV. Part of that difference is the core's own, and alike in all of the element's crystals.", "The remaining notes are on the crystal's structure and ground state.", "The crystal lies 6 meV per atom above another structure of this formula, in space group Pna2_1."]}, "run_times": {"this_property": ["HSE06 single point (22 atoms, 16 k-points): 20 s on 16 vCPUs (AMD EPYC).", "r²SCAN DFPT permittivity and Born charges with their ground state (22 atoms, 80 k-points, further k-points of its own for the field's response): 28 s on 16 vCPUs (AMD EPYC).", "pydefect, image-charge correction: 2 s on 4 vCPUs (AMD EPYC).", "HSE06 ΔSCF core-level binding energy from a ground state and a spin-polarised core-hole run, 5 runs (88 atoms, 4 k-points): 25 to 38 min each on 32 vCPUs (AMD EPYC), summing to 2.8 h.", "r²SCAN single point (22 atoms, 16 k-points): 8 s on 4 vCPUs (AMD EPYC).", "r²SCAN ΔSCF core-level binding energy from a ground state and a spin-polarised core-hole run, 5 runs (88 atoms, 4 k-points): 73 to 94 s each on 16 vCPUs (AMD EPYC), summing to 6.9 min.", "Together these used 92 vCPU-hours."]}}